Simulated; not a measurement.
{"series": "Pairs of Cl on a site of C with a defect on a site of Si in 4H-SiC, at the charge 0", "what_changes": "the partner", "about": "These values are gathered from the members' own records, and the series may have further members that aren't given here. A pair of members is compared in the methods that have both. The methods disagree on it if two put it in opposite orders, each by more than any stated margin, and it's otherwise too close to tell if one is within that margin. Signs are counted likewise. A percentage is null where the mean size is within the margin. Agreement between methods doesn't show that they're right.", "quantities": [{"quantity": "the relaxation volume, in Å³", "methods_and_checks": ["Plane-wave PAW DFT, from supercells' stresses, with each method on its own lattice. Against measurements, and as a share of their mean size, HSE06 missed the volumes of 12 dopants in Si, Ge, GaAs and diamond by 20% on average, the pressure shifts of 16 levels in Si, Ge, GaAs and InP by 19%, and the traceless dipoles of 6 defects in Si and diamond by 26%, with every clear sign right. Most of those levels' shifts are largely the band's own. No other host was checked, and so no oxide or nitride."], "members": [{"member": "Al on a site of Si", "HSE06": 14.5, "DD-r²SCAN": 14.6, "r²SCAN": 14.7}, {"member": "As on a site of Si", "HSE06": 16.7, "DD-r²SCAN": 16.7, "r²SCAN": 17.0}, {"member": "B on a site of Si", "HSE06": 5.2, "DD-r²SCAN": 5.4, "r²SCAN": 5.4}, {"member": "Be on a site of Si", "HSE06": 8.1, "DD-r²SCAN": 8.2, "r²SCAN": 8.3}, {"member": "Ga on a site of Si", "HSE06": 15.5, "DD-r²SCAN": 15.4, "r²SCAN": 15.6}, {"member": "Mg on a site of Si", "HSE06": 16.8, "DD-r²SCAN": 16.7, "r²SCAN": 17.0}, {"member": "P on a site of Si", "HSE06": 12.2, "DD-r²SCAN": 12.3, "r²SCAN": 12.5}, {"member": "Sc on a site of Si", "HSE06": 20.8, "DD-r²SCAN": 21.0, "r²SCAN": 21.2}, {"member": "a vacancy of Si", "HSE06": 7.7, "DD-r²SCAN": 7.8, "r²SCAN": 7.8}], "agreement": {"margin": 0.7, "all methods": {"on_each_member's_sign": {"agree": 9, "disagree": 0}, "on_each_pair's_order": {"agree": 34, "disagree": 0, "too_close_to_tell": 2}}, "DD-r²SCAN against HSE06": {"on_each_member's_sign": {"agree": 9, "disagree": 0}, "on_each_pair's_order": {"agree": 34, "disagree": 0, "too_close_to_tell": 2}, "mean_difference": 0.0667, "mean_absolute_difference_as_percent_of_the_mean_size": 0.9, "mean_absolute_difference_in_changes_between_members_as_percent_of_their_mean_size": 2.1}, "r²SCAN against HSE06": {"on_each_member's_sign": {"agree": 9, "disagree": 0}, "on_each_pair's_order": {"agree": 34, "disagree": 0, "too_close_to_tell": 2}, "mean_difference": 0.222, "mean_absolute_difference_as_percent_of_the_mean_size": 1.7, "mean_absolute_difference_in_changes_between_members_as_percent_of_their_mean_size": 1.8}}}]}